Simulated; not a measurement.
{"formula": "Mg2Al3Sn", "space_group": "R-3m", "property": "plasma frequency and Fermi velocity", "method": {"name": "r²SCAN", "program": "The DFT code and BoltzTraP2 26.3.1", "known_error": "In our tests on 28 metals, its plasma frequencies missed the measured ones by 13% in the median and were mostly too high, most of all in the magnets Fe and FeSn, at 1.7 and 2.6 times the measured."}, "notes": ["BoltzTraP2 interpolated the bands from 489 irreducible k-points. The sums over the Fermi surface are at 300 K, without spin–orbit coupling. The plasma frequency is Drude's, unscreened. All electrons are taken to have one mean free path λ, which isn't calculated. Correlations that make electrons heavier are left out."], "structure": {"cell": {"a": 5.319, "c": 15.052}, "sites": [["Mg", "6c", 0, 0, 0.3919], ["Al", "9d", 0.5, 0, 0.5], ["Sn", "3a", 0, 0, 0]], "relaxed_in": "r²SCAN", "starting_structure": "a guess, made by putting other elements into a known structure and scaling its cell"}, "values": {"plasma_frequency_eV": 7.42, "rms_fermi_velocity_1e5_m_per_s": 10.2, "resistivity_times_mean_free_path_1e-16_ohm_m2": 9.47, "lowest_plasma_frequency_eV": 7.07, "highest_plasma_frequency_eV": 8.08, "resistivity_times_mean_free_path_along_best_axis_1e-16_ohm_m2": 8.06, "resistivity_times_mean_free_path_along_worst_axis_1e-16_ohm_m2": 10.4}, "ground_state": {"method": "r²SCAN", "program": "dft", "energy_above_hull_meV_per_atom": 204, "magnetic_order": "none"}, "notes_on_the_results": {"notes": ["The plasma frequency is 7.07 eV in the ab plane and 8.08 along c, with a root mean square of 7.42. On their own k-mesh, these sums have 0.41 states per eV and atom at the Fermi level.", "The resistivity times λ is 10.4 × 10⁻¹⁶ Ω m² in the ab plane and 8.06 along c, with a harmonic mean of 9.47."]}, "run_times": {"this_property": ["r²SCAN single point with band energies, 2 runs (6 atoms, 432 k-points): 6 s (bands at 72 k-points) and 11 s (bands at 198 k-points) on 4 vCPUs (AMD EPYC).", "r²SCAN single point with band energies, 3 runs (6 atoms, 432 k-points): from 6 s to 9 s (both of those: bands at 320 k-points) on 16 vCPUs (AMD EPYC), summing to 22 s.", "BoltzTraP2, band interpolation and Boltzmann transport, 3 runs (6 atoms, 5 bands): from 8 s (72 irreducible k-points) to 10 s (489 irreducible k-points) on 4 vCPUs (AMD EPYC), summing to 26 s.", "Together these used 8.7 vCPU-minutes."]}}